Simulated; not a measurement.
{"material": "Pnma SrCO₃(100) on P6₃/mmc BN(0001)", "family": "junctions of semiconductors and insulators", "design": {"substrate": "BN", "film": "SrCO3", "fit": 1}, "method": "One abrupt interface between two stoichiometric slabs in vacuum, at 0 K, with the film strained to the substrate. Indices are on the axes of each space group's standard setting. Each crystal was relaxed beforehand in r²SCAN+rVV10 in VASP. The learned potential PET-MAD ranked its faces and endings, and with D3 chose the arrangement, and but for magnetic metals and some other magnets set the film's thinning and inner displacements and each slab's far face, which DFT holds as they are. r²SCAN+rVV10 in our DFT code (PAW, 480 eV, dipole correction) relaxed up to 6 Å on each side of the interface, and the same atoms of each slab alone, for up to three pairs of endings. The values are those of the pair with the highest work of separation less the cost of its two cuts, which is the potential's less what the bare slabs gain in DFT. Band edges are those of the unstrained bulk crystals in HSE06, plus any spin–orbit shift from r²SCAN in VASP, lined up by the atoms' potentials in each slab's middle, and followed to the interface along any field there.", "check_against_measurements": {"summary": "The valence offsets were compared with published measurements on 103 pairs, whatever face was measured, and the conduction offsets on 40, many of them derived from measured gaps. They were 0.91 and 0.93 eV off (root mean square). Half of the valence offsets were within 0.38 eV, but 19 missed by over 1 eV, and the worst by 3.9 eV. Sorted afterwards, those with a face that is said to be made neutral by a partly filled plane, or with a warning of a field, did no better than predicting no change, and those with a gap of over 6 eV were about 1.2 eV off. The work and the dipole are unchecked. About a fifth of the library was added after this comparison: most of its magnets, ordered alloys and semimetals, every crystal of over 24 atoms, and those with Pr, Nd or a noble gas.", "properties": {"valence offset": {"bar": "missed, with a mean error in a change of 0.92 eV, against a bar of 0.35 and 1.76 for predicting no change", "least_change_taken_as_resolved": "0.95 eV"}, "conduction offset": {"bar": "missed, with a mean error in a change of 0.70 eV, against a bar of 0.35 and 1.42 for predicting no change", "least_change_taken_as_resolved": "0.95 eV"}}}, "warnings": ["Nothing tests how far the two crystals would react in time, or whether this interface could be grown. Other faces, endings or oxygen contents can give very different values."], "substrate": {"formula": "BN", "space_group": "P6_3/mmc", "lattice_lengths_A": [2.502, 2.502, 6.471], "face": "(0001)", "cells_in_the_ending": 1, "outer_planes_before_relaxing": "BN, BN at 3.2 Å", "on_the_relaxed_bare_face": "each element's outermost atom lies at a depth of 0.0 Å for B and 0.0 Å for N", "hse06_gap_eV": 5.52, "r2scan_rvv10_gap_without_spin_orbit_coupling_eV": 4.72, "spin_orbit_coupling_included": false, "bare_ionisation_energy_eV": 6.58, "bare_electron_affinity_eV": 1.07}, "film": {"formula": "SrCO3", "space_group": "Pnma", "lattice_lengths_A": [5.914, 5.107, 8.407], "face": "(100)", "cells_in_the_ending": 1, "outer_planes_before_relaxing": "CO₃, Sr₂ at 1.0 Å, CO₃ at 1.9 Å, CO₃ at 3.0 Å", "on_the_relaxed_bare_face": "each element's outermost atom lies at a depth of 0.0 Å for O, 0.0 Å for C and 0.8 Å for Sr", "note": "The lattice lengths are the unstrained crystal's, and the bare levels the strained film's.", "hse06_gap_eV": 6.4, "r2scan_rvv10_gap_without_spin_orbit_coupling_eV": 5.05, "spin_orbit_coupling_included": true, "bare_ionisation_energy_eV": 7.21, "bare_electron_affinity_eV": 0.8}, "fit": "1 cell of SrCO₃(100) on 8 of BN(0001), with [010] along [11-20], in 43.4 Å² and 166 atoms; the film is strained by +3.1% and −2.0% in the plane and −0.9% along its normal", "values": {"valence_offset_eV": -0.6, "conduction_offset_eV": 0.29, "work_of_separation_J_per_m2": 0.32, "shortest_distance_across_A": 2.76, "interface_dipole_eV": 0.03, "alignment": "straddling (type I), with the lower conduction edge in BN and the higher valence edge in BN"}, "standard_errors": {}, "definitions": {"valence_offset_eV": "The film's valence edge less the substrate's.", "conduction_offset_eV": "The film's conduction edge less the substrate's.", "work_of_separation_J_per_m2": "The energy to part the interface into two relaxed slabs, with the film still strained.", "shortest_distance_across_A": "The shortest distance between an atom of the substrate and one of the film.", "interface_dipole_eV": "How far joining raises the film's levels against the substrate's, from where a common vacuum level puts them."}, "search": ["the learned potential PET-MAD, with D3's dispersion, relaxed 32 placings, and has a work of separation of 0.34 J/m² for this one", "BN ends, before relaxing and in one cell of its face, in BN, BN at 3.2 Å", "SrCO₃ ends, before relaxing and in one cell of its face, in CO₃, Sr₂ at 1.0 Å, CO₃ at 1.9 Å, CO₃ at 3.0 Å"], "other_endings": [], "bonding": "shortest distance across 2.76 Å (O–B, the film's atom first); contacts within 1.17 times their covalent radii and 0.7 Å of both atoms' shortest: none", "structure": {"cell_A": [[5.005, 0.0, 0.0], [0.0, 8.668, 0.0], [0.0, 0.0, 51.84]], "symbols": "B N B N B N B N B N B N B N B N B N B N B N B N B N B N B N B N B N B N B N B N B N B N B N B N B N B N B N B N B N B N B N B N B N B N B N B N B N B N B N B N B N B N B N B N B N B N B N B N C O O O Sr Sr O O O C C O O O Sr Sr O O O C C O O O Sr Sr O O O C C O O O Sr Sr O O O C C O O O Sr Sr O O O C C O O O Sr Sr O O O C C O O O Sr Sr O O O C", "substrate_atoms": 96, "positions_from_the_learned_potential_A": [[0.02, 1.44, 6.66], [1.27, 0.72, 6.66], [1.24, 0.71, 9.98], [4.99, 1.44, 9.98], [0.0, 1.44, 13.35], [1.25, 0.72, 13.35], [1.25, 0.72, 16.59], [0.0, 1.44, 16.59], [0.0, 1.46, 19.94], [1.26, 0.74, 19.93], [1.24, 0.77, 23.21], [5.0, 1.5, 23.21], [2.52, 1.44, 6.66], [3.77, 0.72, 6.66], [3.74, 0.71, 9.98], [2.49, 1.44, 9.98], [2.5, 1.44, 13.35], [3.75, 0.72, 13.35], [3.75, 0.72, 16.59], [2.5, 1.44, 16.59], [2.51, 1.47, 19.94], [3.76, 0.74, 19.93], [3.75, 0.77, 23.21], [2.5, 1.5, 23.19], [1.27, 3.61, 6.66], [2.52, 2.89, 6.66], [2.49, 2.88, 9.98], [1.24, 3.6, 9.98], [1.25, 3.61, 13.35], [2.5, 2.89, 13.35], [2.5, 2.89, 16.59], [1.25, 3.61, 16.59], [1.26, 3.63, 19.94], [2.51, 2.91, 19.94], [2.5, 2.93, 23.31], [1.25, 3.66, 23.4], [0.02, 5.78, 6.66], [1.27, 5.06, 6.66], [1.24, 5.05, 9.98], [4.99, 5.77, 9.98], [0.0, 5.78, 13.35], [1.25, 5.06, 13.35], [1.25, 5.06, 16.59], [0.0, 5.78, 16.59], [0.0, 5.8, 19.94], [1.26, 5.08, 19.95], [1.25, 5.11, 23.36], [5.0, 5.83, 23.35], [3.77, 3.61, 6.66], [0.02, 2.89, 6.66], [5.0, 2.88, 9.98], [3.74, 3.6, 9.98], [3.75, 3.61, 13.35], [5.0, 2.89, 13.35], [5.0, 2.89, 16.59], [3.75, 3.61, 16.59], [3.76, 3.63, 19.94], [0.0, 2.91, 19.94], [5.0, 2.93, 23.34], [3.75, 3.66, 23.4], [2.52, 5.78, 6.66], [3.77, 5.06, 6.66], [3.74, 5.05, 9.98], [2.49, 5.77, 9.98], [2.5, 5.78, 13.35], [3.75, 5.06, 13.35], [3.75, 5.06, 16.59], [2.5, 5.78, 16.59], [2.51, 5.8, 19.95], [3.76, 5.08, 19.94], [3.74, 5.11, 23.36], [2.5, 5.83, 23.3], [1.27, 7.95, 6.66], [2.52, 7.22, 6.66], [2.49, 7.21, 9.98], [1.24, 7.94, 9.98], [1.25, 7.95, 13.35], [2.5, 7.22, 13.35], [2.5, 7.22, 16.59], [1.25, 7.95, 16.59], [1.26, 7.97, 19.94], [2.51, 7.24, 19.94], [2.5, 7.28, 23.25], [1.24, 8.0, 23.18], [3.77, 7.95, 6.66], [0.02, 7.22, 6.66], [5.0, 7.21, 9.98], [3.74, 7.94, 9.98], [3.75, 7.95, 13.35], [5.0, 7.22, 13.35], [5.0, 7.22, 16.59], [3.75, 7.95, 16.59], [3.76, 7.97, 19.94], [0.0, 7.24, 19.94], [5.0, 7.28, 23.23], [3.75, 8.0, 23.18], [0.01, 4.53, 45.16], [3.9, 5.18, 45.12], [1.12, 5.18, 45.09], [0.01, 3.24, 45.18], [5.0, 7.24, 44.16], [2.51, 3.19, 44.37], [2.5, 7.5, 43.41], [3.62, 0.76, 43.5], [1.39, 0.76, 43.51], [2.5, 0.13, 43.45], [0.0, 4.48, 42.27], [3.89, 3.85, 42.27], [1.11, 3.85, 42.26], [0.0, 5.78, 42.2], [0.0, 1.59, 41.45], [2.5, 5.91, 41.34], [2.5, 1.45, 40.51], [3.62, 8.18, 40.48], [1.39, 8.18, 40.48], [2.5, 0.16, 40.47], [0.0, 4.41, 39.39], [3.88, 5.04, 39.38], [1.12, 5.04, 39.38], [0.0, 3.13, 39.34], [0.0, 7.33, 38.47], [2.5, 2.99, 38.42], [2.5, 7.47, 37.55], [3.63, 0.71, 37.51], [1.38, 0.71, 37.51], [2.5, 0.08, 37.5], [0.0, 4.5, 36.46], [3.88, 3.86, 36.45], [1.12, 3.86, 36.45], [5.0, 5.78, 36.41], [0.0, 1.58, 35.54], [2.5, 5.92, 35.49], [2.5, 1.44, 34.61], [3.63, 8.2, 34.58], [1.38, 8.2, 34.58], [2.5, 0.16, 34.57], [0.0, 4.41, 33.53], [3.88, 5.04, 33.52], [1.12, 5.04, 33.52], [0.0, 3.13, 33.48], [0.0, 7.33, 32.6], [2.5, 2.99, 32.56], [2.5, 7.47, 31.69], [3.63, 0.71, 31.64], [1.38, 0.71, 31.64], [2.5, 0.08, 31.64], [0.0, 4.49, 30.54], [3.89, 3.85, 30.53], [1.11, 3.85, 30.53], [0.0, 5.78, 30.5], [0.0, 1.58, 29.7], [2.5, 5.91, 29.6], [2.51, 1.44, 28.83], [3.62, 8.18, 28.79], [1.39, 8.18, 28.79], [2.51, 0.15, 28.78], [0.0, 4.44, 27.54], [3.89, 5.08, 27.49], [1.12, 5.08, 27.5], [0.0, 3.15, 27.57], [0.0, 7.47, 26.75], [2.51, 2.91, 26.85], [2.5, 7.53, 25.95], [3.61, 0.79, 25.97], [1.39, 0.79, 25.96], [2.5, 0.14, 25.94]], "relaxed_positions_A": [[0.02, 1.44, 6.66], [1.27, 0.72, 6.66], [1.24, 0.71, 9.98], [4.99, 1.44, 9.98], [0.0, 1.44, 13.35], [1.25, 0.72, 13.35], [1.25, 0.72, 16.59], [0.0, 1.44, 16.59], [0.01, 1.47, 19.91], [1.26, 0.74, 19.9], [1.24, 0.77, 23.17], [5.0, 1.49, 23.16], [2.52, 1.44, 6.66], [3.77, 0.72, 6.66], [3.74, 0.71, 9.98], [2.49, 1.44, 9.98], [2.5, 1.44, 13.35], [3.75, 0.72, 13.35], [3.75, 0.72, 16.59], [2.5, 1.44, 16.59], [2.51, 1.47, 19.91], [3.76, 0.74, 19.9], [3.75, 0.77, 23.17], [2.49, 1.49, 23.15], [1.27, 3.61, 6.66], [2.52, 2.89, 6.66], [2.49, 2.88, 9.98], [1.24, 3.6, 9.98], [1.25, 3.61, 13.35], [2.5, 2.89, 13.35], [2.5, 2.89, 16.59], [1.25, 3.61, 16.59], [1.26, 3.63, 19.92], [2.51, 2.91, 19.92], [2.49, 2.93, 23.25], [1.24, 3.65, 23.34], [0.02, 5.78, 6.66], [1.27, 5.06, 6.66], [1.24, 5.05, 9.98], [4.99, 5.77, 9.98], [0.0, 5.78, 13.35], [1.25, 5.06, 13.35], [1.25, 5.06, 16.59], [0.0, 5.78, 16.59], [0.01, 5.8, 19.92], [1.26, 5.08, 19.92], [1.25, 5.1, 23.31], [5.0, 5.83, 23.31], [3.77, 3.61, 6.66], [0.02, 2.89, 6.66], [5.0, 2.88, 9.98], [3.74, 3.6, 9.98], [3.75, 3.61, 13.35], [5.0, 2.89, 13.35], [5.0, 2.89, 16.59], [3.75, 3.61, 16.59], [3.76, 3.63, 19.92], [0.01, 2.91, 19.92], [5.0, 2.92, 23.28], [3.74, 3.65, 23.34], [2.52, 5.78, 6.66], [3.77, 5.06, 6.66], [3.74, 5.05, 9.98], [2.49, 5.77, 9.98], [2.5, 5.78, 13.35], [3.75, 5.06, 13.35], [3.75, 5.06, 16.59], [2.5, 5.78, 16.59], [2.51, 5.8, 19.92], [3.76, 5.08, 19.92], [3.74, 5.1, 23.31], [2.49, 5.82, 23.26], [1.27, 7.95, 6.66], [2.52, 7.22, 6.66], [2.49, 7.21, 9.98], [1.24, 7.94, 9.98], [1.25, 7.95, 13.35], [2.5, 7.22, 13.35], [2.5, 7.22, 16.59], [1.25, 7.95, 16.59], [1.26, 7.97, 19.9], [2.51, 7.25, 19.9], [2.49, 7.27, 23.22], [1.24, 7.99, 23.15], [3.77, 7.95, 6.66], [0.02, 7.22, 6.66], [5.0, 7.21, 9.98], [3.74, 7.94, 9.98], [3.75, 7.95, 13.35], [5.0, 7.22, 13.35], [5.0, 7.22, 16.59], [3.75, 7.95, 16.59], [3.76, 7.97, 19.9], [0.01, 7.25, 19.91], [5.0, 7.28, 23.19], [3.75, 7.99, 23.15], [0.01, 4.53, 45.14], [3.9, 5.18, 45.1], [1.11, 5.19, 45.07], [0.01, 3.24, 45.16], [5.0, 7.25, 44.14], [2.51, 3.2, 44.35], [2.5, 7.51, 43.39], [3.62, 0.77, 43.48], [1.39, 0.77, 43.49], [2.5, 0.13, 43.43], [0.0, 4.49, 42.25], [3.89, 3.85, 42.25], [1.11, 3.85, 42.25], [0.0, 5.78, 42.18], [0.0, 1.6, 41.43], [2.5, 5.91, 41.32], [2.5, 1.45, 40.49], [3.62, 8.19, 40.46], [1.39, 8.19, 40.47], [2.5, 0.16, 40.45], [0.0, 4.42, 39.37], [3.88, 5.05, 39.36], [1.12, 5.05, 39.36], [0.0, 3.14, 39.32], [0.0, 7.33, 38.45], [2.5, 3.0, 38.4], [2.5, 7.47, 37.53], [3.63, 0.72, 37.49], [1.38, 0.72, 37.49], [2.5, 0.08, 37.48], [0.0, 4.5, 36.44], [3.88, 3.87, 36.43], [1.12, 3.87, 36.43], [5.0, 5.78, 36.39], [0.0, 1.59, 35.52], [2.5, 5.92, 35.47], [2.5, 1.45, 34.6], [3.63, 8.2, 34.56], [1.38, 8.2, 34.56], [2.5, 0.16, 34.55], [0.0, 4.42, 33.51], [3.88, 5.05, 33.5], [1.12, 5.05, 33.5], [0.0, 3.14, 33.46], [0.0, 7.33, 32.59], [2.5, 3.0, 32.54], [2.5, 7.47, 31.67], [3.63, 0.72, 31.62], [1.38, 0.72, 31.62], [2.5, 0.08, 31.62], [0.0, 4.5, 30.54], [3.89, 3.85, 30.53], [1.12, 3.85, 30.53], [0.0, 5.79, 30.5], [0.0, 1.58, 29.67], [2.5, 5.92, 29.57], [2.5, 1.45, 28.81], [3.62, 8.19, 28.78], [1.39, 8.19, 28.78], [2.5, 0.16, 28.77], [0.0, 4.44, 27.55], [3.89, 5.08, 27.51], [1.12, 5.08, 27.52], [0.0, 3.15, 27.56], [0.0, 7.46, 26.73], [2.5, 2.91, 26.8], [2.5, 7.52, 25.96], [3.61, 0.79, 25.98], [1.39, 0.79, 25.98], [2.5, 0.14, 25.96]], "largest_force_eV_per_A": 0.07}, "run_times": ["structure search with the learned potential PET-MAD and D3 (166 atoms): 631 s on 16 vCPUs (AMD EPYC).", "r²SCAN+rVV10 potentials and edges of a bulk crystal in our DFT code, 2 runs (4 to 20 atoms): 3 to 7 s each on 16 vCPUs (AMD EPYC).", "HSE06 band edges of a bulk crystal in our DFT code, 2 runs (4 to 20 atoms): 4 to 9 s each on 16 vCPUs (AMD EPYC).", "r²SCAN+rVV10 relaxation of a slab in our DFT code, 3 runs (70 to 166 atoms): 36 to 258 s each on 16 vCPUs (Intel Xeon).", "r²SCAN+rVV10 single point of a slab in our DFT code, 3 runs (70 to 166 atoms): 40 to 192 s each on 16 vCPUs (Intel Xeon)."]}